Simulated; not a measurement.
{"material": "amorphous Y₄₃Al₃₅Si₁₂La₁₀ oxide", "family": "silicate, aluminate and oxynitride glasses", "design": {"Al": 35, "Mg": 0, "Sr": 0, "La": 10, "Y": 43, "Sc": 0, "Ta": 0, "Ti": 0, "nitrogen": 0}, "nominal_atomic_percent": {"Y": 16.8, "Al": 13.67, "Si": 4.69, "La": 3.91, "O": 60.94}, "method": "One small cell of this glass, which a learned potential quenched from the melt. r²SCAN in the DFT code relaxed the atoms without spin, in a cell whose volume the potential had set, and HSE06 was run on the result. A gap lies between a cell's highest filled and lowest empty levels at Γ, so tail and defect states count. The formation energy is from the elements' crystals and O₂ and N₂ molecules, with no correction. The quench is many orders of magnitude faster than any real melt's, and the glass has no hydrogen or pores, so a deposited film may be denser or lighter. This composition may crystallise or unmix when it is really melted.", "check_against_measurements": "None of these values has been checked against measurements.", "atoms_in_the_cell": {"Al": 12, "La": 3, "O": 50, "Si": 4, "Y": 13}, "shows_crystalline_order": false, "formation_energy_ev_per_atom": -3.447, "r2scan_gap_ev": 4.53, "hse06_gap_ev": 5.582, "relaxation": {"converged": true, "steps": 8, "energy_change_ev": -0.087, "largest_force_left_ev_per_angstrom": 0.024}, "structure_from_the_learned_potential": {"cubic_cell_side_angstrom": 10.308, "positions_angstrom": {"Al": [[8.658, 5.438, 1.602], [10.049, 0.786, 7.978], [4.686, 2.377, 9.13], [0.57, 3.726, 2.082], [5.799, 0.071, 6.825], [8.946, 5.485, 8.75], [6.944, 7.625, 2.986], [2.058, 3.133, 7.145], [7.481, 7.988, 8.183], [1.266, 2.737, 4.578], [8.439, 3.268, 3.359], [2.439, 7.992, 0.88]], "La": [[8.417, 10.079, 5.091], [5.22, 3.184, 5.432], [8.911, 9.431, 0.909]], "O": [[4.903, 3.845, 3.399], [7.956, 5.322, 10.218], [5.433, 0.995, 8.276], [3.81, 1.486, 0.058], [8.209, 6.509, 7.529], [2.079, 3.675, 3.227], [0.382, 3.296, 6.105], [8.534, 7.277, 1.951], [2.386, 7.284, 2.476], [3.85, 9.046, 1.001], [3.848, 4.801, 0.898], [0.814, 0.961, 4.802], [5.07, 1.09, 2.67], [5.911, 6.653, 1.846], [8.778, 8.43, 9.251], [0.108, 9.613, 7.127], [2.416, 9.729, 8.727], [7.117, 0.94, 0.823], [0.364, 6.223, 5.246], [0.24, 5.923, 9.155], [8.839, 1.515, 6.933], [8.158, 3.516, 5.369], [7.994, 5.007, 3.261], [0.16, 5.453, 1.882], [10.249, 9.434, 3.209], [2.135, 7.556, 6.821], [5.851, 7.585, 8.843], [7.139, 9.228, 6.983], [5.895, 5.44, 5.975], [8.877, 3.48, 1.486], [6.842, 9.495, 2.721], [3.449, 3.335, 8.314], [4.358, 9.366, 6.741], [2.027, 0.765, 2.345], [10.134, 2.933, 3.519], [8.036, 7.758, 4.447], [6.189, 1.003, 5.453], [7.655, 1.659, 3.308], [0.939, 8.901, 0.532], [3.074, 5.957, 5.078], [2.425, 9.405, 4.347], [1.431, 3.112, 0.641], [5.965, 3.456, 9.672], [5.226, 7.683, 4.089], [1.924, 4.962, 7.221], [1.276, 1.709, 7.966], [2.797, 2.454, 5.667], [2.746, 7.037, 9.754], [9.657, 0.975, 9.682], [8.842, 3.843, 8.004]], "Si": [[1.775, 6.13, 6.074], [6.629, 0.816, 2.365], [1.281, 0.002, 3.57], [9.152, 3.074, 6.576]], "Y": [[4.445, 9.399, 9.273], [7.996, 2.682, 10.01], [5.665, 5.701, 10.241], [7.976, 5.832, 5.422], [0.791, 8.019, 8.662], [2.219, 10.155, 6.52], [3.627, 2.738, 1.948], [0.269, 7.158, 3.246], [4.066, 5.824, 3.006], [2.152, 4.91, 9.651], [4.595, 7.187, 6.151], [1.675, 0.917, 10.286], [4.227, 9.37, 3.074]]}}, "structure_relaxed_by_dft": {"cubic_cell_side_angstrom": 10.308, "positions_angstrom": {"Al": [[8.643, 5.424, 1.598], [10.053, 0.797, 7.984], [4.684, 2.4, 9.125], [0.619, 3.722, 2.108], [5.813, 0.086, 6.81], [8.931, 5.504, 8.745], [6.948, 7.609, 2.974], [2.06, 3.135, 7.145], [7.478, 8.008, 8.206], [1.255, 2.726, 4.582], [8.421, 3.27, 3.351], [2.426, 7.976, 0.869]], "La": [[8.396, 10.081, 5.078], [5.218, 3.224, 5.49], [8.93, 9.423, 0.916]], "O": [[4.908, 3.828, 3.439], [7.94, 5.335, 10.206], [5.445, 1.061, 8.228], [3.823, 1.458, 0.025], [8.21, 6.543, 7.538], [2.092, 3.657, 3.238], [0.371, 3.295, 6.095], [8.535, 7.265, 1.948], [2.362, 7.27, 2.466], [3.841, 9.014, 0.987], [3.849, 4.79, 0.919], [0.795, 0.953, 4.792], [5.081, 1.083, 2.632], [5.919, 6.606, 1.854], [8.788, 8.448, 9.265], [0.119, 9.619, 7.14], [2.428, 9.731, 8.744], [7.107, 0.934, 0.793], [0.372, 6.22, 5.261], [0.227, 5.918, 9.16], [8.839, 1.52, 6.943], [8.128, 3.498, 5.364], [8.02, 5.033, 3.29], [0.151, 5.415, 1.853], [10.279, 9.387, 3.221], [2.161, 7.542, 6.825], [5.861, 7.632, 8.893], [7.142, 9.241, 6.992], [5.906, 5.491, 5.996], [8.776, 3.482, 1.492], [6.847, 9.482, 2.692], [3.461, 3.36, 8.303], [4.373, 9.38, 6.784], [2.03, 0.723, 2.347], [10.126, 2.947, 3.502], [8.002, 7.752, 4.459], [6.211, 0.98, 5.42], [7.682, 1.624, 3.278], [0.938, 8.898, 0.501], [3.094, 5.926, 5.089], [2.452, 9.424, 4.374], [1.451, 3.102, 0.659], [5.954, 3.476, 9.679], [5.204, 7.698, 4.05], [1.896, 4.952, 7.225], [1.289, 1.708, 7.963], [2.794, 2.441, 5.674], [2.707, 6.997, 9.76], [9.668, 0.987, 9.689], [8.836, 3.868, 7.977]], "Si": [[1.789, 6.124, 6.078], [6.64, 0.799, 2.34], [1.288, 10.286, 3.587], [9.138, 3.071, 6.564]], "Y": [[4.47, 9.498, 9.285], [7.982, 2.683, 9.996], [5.664, 5.721, 10.226], [7.988, 5.825, 5.447], [0.792, 8.007, 8.664], [2.229, 10.179, 6.542], [3.647, 2.743, 1.948], [0.258, 7.109, 3.239], [4.068, 5.817, 2.997], [2.131, 4.896, 9.663], [4.585, 7.227, 6.125], [1.675, 0.901, 10.296], [4.21, 9.393, 3.049]]}}, "run_times": ["a learned potential's quench at 7 K/ps in LAMMPS, 4 melts to a run, 4 runs (399 to 402 atoms): 4,035 to 4,088 s each on 4 vCPUs (AMD EPYC).", "a learned potential's quench of 6 small cells in LAMMPS (82 atoms): 194 s on 4 vCPUs (AMD EPYC).", "r²SCAN relaxation, 6 runs (79 to 82 atoms): 37 to 96 s each on 16 vCPUs (AMD EPYC).", "r²SCAN single point, 6 runs (79 to 82 atoms): 10 to 28 s each on 16 vCPUs (AMD EPYC, Intel Xeon).", "HSE06 single point, 6 runs (79 to 82 atoms): 23 to 27 s each on 16 vCPUs (AMD EPYC, Intel Xeon)."]}